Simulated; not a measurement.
{"material": "R-3m YOF(0001) on P-3m1 ZrSe₂(0001)", "family": "junctions of semiconductors and insulators", "design": {"substrate": "ZrSe2", "film": "YOF", "fit": 1}, "method": "One abrupt interface between two stoichiometric slabs in vacuum, at 0 K, with the film strained to the substrate. Each crystal was relaxed beforehand in r²SCAN+rVV10 in VASP. The learned potential PET-MAD ranked its faces and endings, and with D3 chose the arrangement, and but for a ferromagnet set the film's thinning and inner displacements and each slab's far face, which DFT holds as they are. r²SCAN+rVV10 in our DFT code (PAW, 480 eV, dipole correction) relaxed up to 6 Å on each side of the interface, and the same atoms of each slab alone, for up to three pairs of endings. The values are those of the pair with the highest work of separation less what its two cuts cost in the potential. Band edges are those of the unstrained bulk crystals in HSE06, plus any spin–orbit shift from r²SCAN in VASP, lined up by the atoms' potentials in each slab's middle, and followed to the interface along any field there.", "check_against_measurements": {"summary": "The valence offsets were compared with published measurements on 103 pairs, whatever face was measured, and the conduction offsets on 40, many of them derived from measured gaps. They were 0.91 and 0.93 eV off (root mean square). Half of the valence offsets were within 0.38 eV, but 19 missed by over 1 eV, and the worst by 3.9 eV. Sorted afterwards, those with a face that is said to be made neutral by a partly filled plane, or with a warning of a field, did no better than predicting no change, and those with a gap of over 6 eV were about 1.2 eV off. The work and the dipole are unchecked. About a fifth of the library was added after this comparison: most of its magnets, ordered alloys and semimetals, every crystal of over 24 atoms, and those with Pr, Nd or a noble gas.", "properties": {"valence offset": {"bar": "missed, with a mean error in a change of 0.92 eV, against a bar of 0.35 and 1.76 for predicting no change", "least_change_taken_as_resolved": "0.95 eV"}, "conduction offset": {"bar": "missed, with a mean error in a change of 0.70 eV, against a bar of 0.35 and 1.42 for predicting no change", "least_change_taken_as_resolved": "0.95 eV"}}}, "known_limit": "Our DFT code often warns that a k-mesh, which is shifted off Γ, lacks the crystal's symmetry. For 107 bulk crystals with that warning, the HSE06 gaps were within 0.1 eV of VASP's. Its effect on the slabs is untested.", "warnings": ["Nothing tests whether the two crystals would react, or whether this interface could be grown. Other faces, endings or oxygen contents can give very different values."], "substrate": {"formula": "ZrSe2", "space_group": "P-3m1", "lattice_lengths_A": [3.796, 3.796, 6.192], "face": "(0001)", "cells_in_the_ending": 1, "outer_planes_before_relaxing": "Se, Zr at 1.6 Å", "hse06_gap_eV": 0.85, "spin_orbit_coupling_included": true, "bare_ionisation_energy_eV": 5.94, "bare_electron_affinity_eV": 5.1}, "film": {"formula": "YOF", "space_group": "R-3m", "lattice_lengths_A": [3.786, 3.786, 18.832], "face": "(0001)", "cells_in_the_ending": 1, "outer_planes_before_relaxing": "F, Y at 1.0 Å, O at 1.6 Å", "hse06_gap_eV": 6.66, "spin_orbit_coupling_included": true, "bare_ionisation_energy_eV": 7.53, "bare_electron_affinity_eV": 0.87}, "fit": "1 cell of YOF(0001) on 1 of ZrSe₂(0001), with [2-1-10] along [11-20], in 12.5 Å² and 30 atoms; the film is strained by +0.3% and +0.3% in the plane and −0.2% along its normal", "values": {"valence_offset_eV": -1.25, "conduction_offset_eV": 4.56, "work_of_separation_J_per_m2": 0.34, "shortest_distance_across_A": 3.28, "interface_dipole_eV": 0.33, "alignment": "straddling (type I), with the lower conduction edge in ZrSe₂ and the higher valence edge in ZrSe₂"}, "standard_errors": {}, "definitions": {"valence_offset_eV": "The film's valence edge less the substrate's.", "conduction_offset_eV": "The film's conduction edge less the substrate's.", "work_of_separation_J_per_m2": "The energy to part the interface into two relaxed slabs, with the film still strained.", "shortest_distance_across_A": "The shortest distance between an atom of the substrate and one of the film.", "interface_dipole_eV": "How far joining raises the film's levels against the substrate's, from where a common vacuum level puts them."}, "search": ["the learned potential PET-MAD, with D3's dispersion, relaxed 32 placings, and has a work of separation of 0.46 J/m² for this one", "ZrSe₂ ends, before relaxing and in one cell of its face, in Se, Zr at 1.6 Å", "YOF ends, before relaxing and in one cell of its face, in F, Y at 1.0 Å, O at 1.6 Å"], "other_endings": [], "bonding": "shortest distance across 3.28 Å (F–Se, the film's atom first); contacts within 1.17 times their covalent radii and 0.7 Å of both atoms' shortest: Y–Se 8.0 per nm² at 3.52 Å", "structure": {"cell_A": [[3.796, 0.0, 0.0], [-1.898, 3.287, 0.0], [0.0, 0.0, 56.0]], "symbols": "Se Zr Se Se Zr Se Se Zr Se Se Zr Se F Y O O Y F F Y O O Y F F Y O O Y F", "substrate_atoms": 12, "positions_from_the_learned_potential_A": [[1.9, 1.1, 7.25], [1.89, 3.28, 8.81], [-0.0, 2.19, 10.37], [1.9, 1.1, 13.39], [0.0, 0.0, 14.95], [-0.0, 2.19, 16.52], [1.9, 1.1, 19.58], [0.0, 0.0, 21.15], [-0.0, 2.19, 22.71], [1.89, 1.02, 25.73], [1.89, 3.21, 27.29], [-0.01, 2.12, 28.85], [-0.01, 2.09, 48.75], [1.89, 0.99, 47.7], [1.89, 3.18, 47.13], [1.89, 0.99, 45.44], [1.89, 3.18, 44.88], [-0.01, 2.09, 43.83], [1.89, 3.18, 42.47], [-0.01, 2.09, 41.43], [1.89, 0.99, 40.88], [-0.01, 2.09, 39.16], [1.89, 0.99, 38.61], [1.89, 3.18, 37.56], [1.89, 0.99, 36.18], [1.89, 3.19, 35.12], [-0.01, 2.09, 34.57], [1.89, 3.19, 32.88], [-0.0, 2.09, 32.3], [1.9, 1.0, 31.28]], "relaxed_positions_A": [[1.9, 1.1, 7.25], [1.89, 3.28, 8.81], [-0.0, 2.19, 10.37], [1.9, 1.1, 13.39], [0.0, 0.0, 14.95], [0.0, 2.19, 16.52], [1.9, 1.1, 19.58], [0.0, 0.0, 21.15], [0.0, 2.19, 22.71], [1.89, 1.04, 25.72], [1.89, 3.23, 27.29], [-0.01, 2.13, 28.85], [-0.01, 2.1, 48.76], [1.89, 1.0, 47.7], [1.89, 3.2, 47.13], [1.89, 1.0, 45.45], [1.89, 3.19, 44.89], [-0.01, 2.1, 43.83], [1.89, 3.2, 42.48], [-0.01, 2.1, 41.43], [1.89, 1.0, 40.88], [-0.01, 2.1, 39.16], [1.89, 1.0, 38.61], [1.89, 3.2, 37.57], [1.89, 1.0, 36.21], [1.89, 3.2, 35.17], [-0.01, 2.1, 34.61], [1.89, 3.2, 32.92], [-0.01, 2.1, 32.36], [1.89, 1.01, 31.32]], "largest_force_eV_per_A": 0.047}, "run_times": ["structure search with the learned potential PET-MAD and D3 (30 atoms): 61 s on 16 vCPUs (Intel Xeon).", "r²SCAN+rVV10 potentials and edges of a bulk crystal in our DFT code, 2 runs (3 to 6 atoms): 6 to 11 s each on 16 vCPUs (AMD EPYC).", "HSE06 band edges of a bulk crystal in our DFT code, 2 runs (3 to 6 atoms): 7 to 9 s each on 16 vCPUs (AMD EPYC).", "r²SCAN+rVV10 relaxation of a slab in our DFT code, 3 runs (12 to 30 atoms): 19 to 183 s each on 16 vCPUs (AMD EPYC, Intel Xeon).", "r²SCAN+rVV10 single point of a slab in our DFT code, 3 runs (12 to 30 atoms): 10 to 49 s each on 16 vCPUs (AMD EPYC, Intel Xeon)."]}